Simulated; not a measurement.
{"formula": "Ag3(AsO4)2", "space_group": "P2_1/c", "property": "orbital make-up of the electronic states", "method": {"name": "r²SCAN, with Löwdin's projections of the states", "program": "our DFT code", "known_error": "In our tests on 61 crystals, our DFT code and VASP agreed within 0.05 eV on a centre and 1 point on a share nine times in ten, but another choice of orbitals often changes a share by 10 to 60% of itself, and typically moves a centre by 0.1 eV, or by 0.3 for an early metal's d and 0.7 for a metal's p."}, "notes": ["Our DFT code projects the states on free atoms' orbitals, made orthogonal by Löwdin's method, and our own script averages over energy, so counts and shares are approximate.", "A shell's centre is the mean energy of the middle 80% of its filled states, over all its element's atoms, and its marks are the means around their 10% and 90% points. Its count includes its share of the bonds, so a formally empty shell has one too.", "What a shell has below the lowest energy that is counted, as in the 2s bands of N, O and F, is left out, so its count can be short.", "Energies are from the valence-band top, and states are counted down to −12 eV, or −17 for As 4s. A shell may have gaps between its marks, so its centre is a mean and needn't be a level. Weight in a distant band can pull a mark far out, and the centre too.", "The shares of the highest filled and the lowest empty state are means over any states that are degenerate with them. Those within 0.3 eV can differ, since a flatter band nearby can outweigh that state.", "The rest of the states lies in shells that aren't named, such as most elements' outer s, or in no orbital, as between the atoms. Most metals' empty p shells aren't projected on, so their neighbours' counts and shares take in part of that weight.", "The remaining notes are on the crystal's structure and ground state.", "r²SCAN can choose the wrong magnetic order, or give one to a crystal that really has none."], "caution": "The crystal's structure or ground state is in some doubt; see the notes after the results.", "structure": {"cell": {"a": 5.847, "b": 11.99, "c": 5.442, "beta": 112.47}, "sites": [["Ag", "2a", 0, 0, 0], ["Ag", "4e", 0.363, 0.1538, 0.7015], ["As", "4e", 0.2492, 0.6215, 0.0967], ["O", "4e", -0.0089, 0.2061, 0.459], ["O", "4e", 0.2142, -0.0015, 0.7566], ["O", "4e", 0.2923, 0.5782, 0.816], ["O", "4e", 0.5194, 0.6781, 0.3054]], "relaxed_in": "r²SCAN", "starting_structure": "a guess, made by putting other elements into another crystal's structure, and relaxing or resizing it with learned potentials"}, "values": {"filled_shells": {"Ag 4d": {"electrons_per_atom": 9.4, "centre_eV": -2.95, "lower_mark_eV": -5.2, "upper_mark_eV": -1.1}, "As 4s": {"electrons_per_atom": 0.5, "centre_eV": -9.24, "lower_mark_eV": -9.4, "upper_mark_eV": -6.5}, "As 4p": {"electrons_per_atom": 1.2, "centre_eV": -5.38, "lower_mark_eV": -6.5, "upper_mark_eV": -2.2}, "O 2p": {"electrons_per_atom": 5.0, "centre_eV": -3.36, "lower_mark_eV": -6.7, "upper_mark_eV": -0.9}}, "shares_within_0.3_eV_of_the_valence_band_top_percent": {"O 2p": 57, "Ag 4d": 38, "As 4p": 1, "the rest": 4}, "shares_within_0.3_eV_of_the_conduction_band_bottom_percent": {"Ag 4d": 47, "O 2p": 46, "As 4p": 1, "the rest": 5}, "shares_of_the_highest_filled_state_percent": {"O 2p": 56, "Ag 4d": 40, "the rest": 4}, "shares_of_the_lowest_empty_state_percent": {"Ag 4d": 48, "O 2p": 42, "As 4p": 2, "As 4s": 1, "the rest": 7}, "other_spins_edge_below_the_valence_band_top_eV": 0.06, "other_spins_edge_above_the_conduction_band_bottom_eV": 0.07, "top_and_bottom_have_opposite_spins": false}, "ground_state": {"method": "r²SCAN", "program": "our DFT code", "energy_above_hull_meV_per_atom": 40, "magnetic_order": "ferrimagnetic"}, "notes_on_the_results": {"notes": ["The remaining notes are on the crystal's structure and ground state.", "The crystal's relaxation moved far from the starting structure.", "Without a U, the gap in r²SCAN of a compound with moments on an open d shell can be several times too narrow."]}, "run_times": {"this_property": ["Our DFT code, r²SCAN single point with density of states (26 atoms, 108 k-points, 550-point k-mesh for the density of states, spin-polarised): 2.4 min on 16 vCPUs (AMD EPYC)."]}}